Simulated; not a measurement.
{"formula": "Nb6AuAl", "space_group": "Pm-3", "property": "Bader charges", "method": {"name": "r²SCAN, with Bader's analysis of the density", "program": "our DFT code", "known_error": "In our tests on over 100 crystals, our DFT code's and VASP's mean charges of an element differed by 0.01 e in the median, and by about 0.3 e at most, in perchlorates, where our DFT code's match a calculation with all the electrons."}, "notes": ["A Bader charge is not an oxidation state: in a salt it's usually smaller, and in an alloy it also counts how the atoms share the space.", "Our own script averages the atoms' charges, and gives any maximum of the density on a bond between two like atoms of a non-metal or metalloid to those atoms.", "Electrons between the atoms, as in an electride, count as an atom's unless the density has a maximum there.", "The values leave out spin–orbit coupling."], "caution": "The crystal's structure or ground state is in some doubt; see the notes after the results.", "values": {"mean_charges_e": {"Nb": 0.33, "Au": -1.82, "Al": -0.15}, "mean_basin_volumes_Å3": {"Nb": 17.1, "Au": 22.8, "Al": 15.2}}, "structure": {"cell": {"a": 5.202}, "sites": [["Nb", "6f", 0.2512, 0, 0.5], ["Au", "1a", 0, 0, 0], ["Al", "1b", 0.5, 0.5, 0.5]], "relaxed_in": "r²SCAN", "starting_structure": "a guess, made by putting other elements into another crystal's structure, and relaxing or resizing it with learned potentials"}, "ground_state": {"method": "r²SCAN", "program": "our DFT code", "energy_above_hull_meV_per_atom": 20, "magnetic_order": "ferromagnetic", "kind_of_order_is_decided_in_this_method": false}, "notes_on_the_results": {"notes": ["The remaining notes are on the crystal's structure and ground state.", "The magnetic order is undecided, since the lowest states are too close to rank with confidence. DFT often gives a metal weak moments that the real one lacks, so this one's may not be real."]}, "run_times": {"this_property": ["Our DFT code, r²SCAN single point with Bader charges (8 atoms, 686 k-points, spin-polarised): 29 s on 4 vCPUs (AMD EPYC)."]}}